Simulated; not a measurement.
{"solid": "NbN", "about": "A crystal that was tested as a rival to conductors in their atomic layer deposition. It may be unstable, or no solid at these temperatures. It was relaxed from a database's structure, with no shaking. No other forms were searched, so this needn't be the lowest or the usual one.", "method": "Plane-wave PAW DFT, with no Hubbard U or spin–orbit coupling. rev-vdW-DF2 made the structures, and the other functionals are single points on those. Each energy had a search for lower electronic states, and is extrapolated to no smearing. optB88-vdW is close kin to rev-vdW-DF2, so their agreement shows little, and RPBE has no dispersion, which leaves layered and molecular crystals strained or unbound. Every functional's thermal terms come from rev-vdW-DF2's harmonic phonons (by phonopy), at a fixed volume, with no electronic, magnetic or configurational entropy. Melting, sublimation and other changes of phase are ignored.", "lab_check": "This sort of solid hasn't been checked against measurements here.", "formation_in_eV_an_atom": {"from": "solid Nb and N₂ as an ideal gas at 1 bar", "static_energy": {"rev-vdW-DF2": -1.292, "r²SCAN+rVV10": -1.391, "optB88-vdW": -1.297, "RPBE": -0.93}, "agreement_on_that": "The methods agree on the sign, and range over 0.46 eV an atom, or 38% of their mean.", "enthalpy_at_298_K": {"rev-vdW-DF2": -1.29, "r²SCAN+rVV10": -1.389, "optB88-vdW": -1.295, "RPBE": -0.928}, "free_energy_at_200_°C": {"rev-vdW-DF2": -1.042, "r²SCAN+rVV10": -1.141, "optB88-vdW": -1.047, "RPBE": -0.681}, "free_energy_at_300_°C": {"rev-vdW-DF2": -0.991, "r²SCAN+rVV10": -1.09, "optB88-vdW": -0.996, "RPBE": -0.629}, "free_energy_at_400_°C": {"rev-vdW-DF2": -0.94, "r²SCAN+rVV10": -1.038, "optB88-vdW": -0.945, "RPBE": -0.578}}, "in_rev-vdW-DF2": {"space_group": "P6_3/mmc (194)", "volume_in_Å³_an_atom": 10.64, "shortest_distances_in_Å": {"Nb–Nb": 2.974, "N–N": 2.779, "N–Nb": 2.209}, "structure": {"cell": {"a_Å": 2.974, "b_Å": 2.974, "c_Å": 5.558, "alpha": 90.0, "beta": 90.0, "gamma": 120.0}, "fractional_positions": "Nb 0.6667 0.3333 0.7500; Nb 0.3333 0.6667 0.2500; N 0.0000 0.0000 0.5000; N 0.0000 0.0000 0.0000"}, "phonons": {"atoms_in_the_supercell": 48, "highest_in_cm⁻¹_with_no_LO–TO_splitting": 646, "zero_point_energy_in_eV_an_atom": 0.072, "entropy_at_298_K_in_J/K_a_mole_of_formula_units": 31.1}}, "run_times": ["rev-vdW-DF2 relaxation of a crystal (4 atoms): 5 s on 16 vCPUs (AMD EPYC).", "rev-vdW-DF2 single point, with a search for lower electronic states (4 atoms): 8 s on 16 vCPUs (AMD EPYC).", "r²SCAN+rVV10 single point, with a search for lower electronic states (4 atoms): 11 s on 16 vCPUs (AMD EPYC).", "optB88-vdW single point, with a search for lower electronic states (4 atoms): 7 s on 16 vCPUs (AMD EPYC).", "RPBE single point, with a search for lower electronic states (4 atoms): 7 s on 16 vCPUs (AMD EPYC).", "rev-vdW-DF2 forces for phonopy's finite displacements, in the DFT code (48 atoms): 66 s on 16 vCPUs (AMD EPYC)."]}